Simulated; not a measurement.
{"material": "Fm-3m GeTe(100) on P4₂/mnm TiO₂(100)", "family": "junctions of semiconductors and insulators", "design": {"substrate": "TiO2", "film": "GeTe Fm-3m", "fit": 1}, "method": "One abrupt interface between two stoichiometric slabs in vacuum, at 0 K, with the film strained to the substrate. Indices are on the axes of each space group's standard setting. Each crystal was relaxed beforehand in r²SCAN+rVV10 in VASP. The learned potential PET-MAD ranked its faces and endings, and with D3 chose the arrangement, and but for magnetic metals and some other magnets set the film's thinning and inner displacements and each slab's far face, which DFT holds as they are. r²SCAN+rVV10 in our DFT code (PAW, 480 eV, dipole correction) relaxed up to 6 Å on each side of the interface, and the same atoms of each slab alone, for up to three pairs of endings. The values are those of the pair with the highest work of separation less the cost of its two cuts, which is the potential's less what the bare slabs gain in DFT. Band edges are those of the unstrained bulk crystals in HSE06, plus any spin–orbit shift from r²SCAN in VASP, lined up by the atoms' potentials in each slab's middle, and followed to the interface along any field there.", "check_against_measurements": {"summary": "The valence offsets were compared with published measurements on 103 pairs, whatever face was measured, and the conduction offsets on 40, many of them derived from measured gaps. They were 0.91 and 0.93 eV off (root mean square). Half of the valence offsets were within 0.38 eV, but 19 missed by over 1 eV, and the worst by 3.9 eV. Sorted afterwards, those with a face that is said to be made neutral by a partly filled plane, or with a warning of a field, did no better than predicting no change, and those with a gap of over 6 eV were about 1.2 eV off. The work and the dipole are unchecked. About a fifth of the library was added after this comparison: most of its magnets, ordered alloys and semimetals, every crystal of over 24 atoms, and those with Pr, Nd or a noble gas.", "properties": {"valence offset": {"bar": "missed, with a mean error in a change of 0.92 eV, against a bar of 0.35 and 1.76 for predicting no change", "least_change_taken_as_resolved": "0.95 eV"}, "conduction offset": {"bar": "missed, with a mean error in a change of 0.70 eV, against a bar of 0.35 and 1.42 for predicting no change", "least_change_taken_as_resolved": "0.95 eV"}}}, "known_limit": "Our DFT code often warns that a k-mesh, which is shifted off Γ, lacks the crystal's symmetry. For 107 bulk crystals with that warning, the HSE06 gaps were within 0.1 eV of VASP's. Its effect on the slabs is untested.", "warnings": ["Spin–orbit coupling may close or invert GeTe's gap, which these edges don't allow for, so they may be out by a few tenths of an eV.", "Nothing tests how far the two crystals would react in time, or whether this interface could be grown. Other faces, endings or oxygen contents can give very different values."], "caution": "Some of these results are doubtful; see the notes after them.", "substrate": {"formula": "TiO2", "space_group": "P4_2/mnm", "lattice_lengths_A": [4.587, 4.587, 2.957], "face": "(100)", "cells_in_the_ending": 1, "outer_planes_before_relaxing": "O, Ti at 0.9 Å, O at 1.8 Å, O at 2.3 Å", "on_the_relaxed_bare_face": "each element's outermost atom lies at a depth of 0.0 Å for O and 1.0 Å for Ti", "hse06_gap_eV": 3.37, "r2scan_rvv10_gap_without_spin_orbit_coupling_eV": 2.21, "spin_orbit_coupling_included": false, "bare_ionisation_energy_eV": 8.38, "bare_electron_affinity_eV": 5.0}, "film": {"formula": "GeTe", "space_group": "Fm-3m", "lattice_lengths_A": [5.945, 5.945, 5.945], "face": "(100)", "cells_in_the_ending": 1, "outer_planes_before_relaxing": "GeTe, GeTe at 3.0 Å", "on_the_relaxed_bare_face": "each element's outermost atom lies at a depth of 0.0 Å for Te and 0.2 Å for Ge", "note": "The lattice lengths are the unstrained crystal's, and the bare levels the strained film's.", "hse06_gap_eV": 0.28, "r2scan_rvv10_gap_without_spin_orbit_coupling_eV": 0.12, "spin_orbit_coupling_included": true, "bare_ionisation_energy_eV": 4.37, "bare_electron_affinity_eV": 4.09}, "fit": "3 cells of GeTe(100) on 4 of TiO₂(100), with [001] along [001], in 54.3 Å² and 144 atoms; the film is strained by +2.9% and −0.5% in the plane and +0.1% along its normal", "values": {"valence_offset_eV": 3.14, "conduction_offset_eV": 0.05, "work_of_separation_J_per_m2": 0.29, "shortest_distance_across_A": 2.0, "interface_dipole_eV": -0.86, "alignment": "between types I and II, as the two conduction edges are nearly level"}, "standard_errors": {"valence_offset_eV": 0.2, "conduction_offset_eV": 0.2, "interface_dipole_eV": 0.2}, "definitions": {"valence_offset_eV": "The film's valence edge less the substrate's.", "conduction_offset_eV": "The film's conduction edge less the substrate's.", "work_of_separation_J_per_m2": "The energy to part the interface into two relaxed slabs, with the film still strained.", "shortest_distance_across_A": "The shortest distance between an atom of the substrate and one of the film.", "interface_dipole_eV": "How far joining raises the film's levels against the substrate's, from where a common vacuum level puts them.", "standard_errors": "Rough allowances for tied endings, a field in a slab, charge in r²SCAN's bands or a semimetal's gap on the k-mesh. They aren't statistical, and leave out the method's own error."}, "search": ["the learned potential PET-MAD, with D3's dispersion, relaxed 32 placings, and has a work of separation of 0.48 J/m² for this one", "TiO₂ ends, before relaxing and in one cell of its face, in O, Ti at 0.9 Å, O at 1.8 Å, O at 2.3 Å", "GeTe ends, before relaxing and in one cell of its face, in GeTe, GeTe at 3.0 Å"], "other_endings": [], "bonding": "shortest distance across 2.00 Å (Ge–O, the film's atom first); contacts within 1.17 times their covalent radii and 0.7 Å of both atoms' shortest: Ge–O 1.8 per nm² at 2.00 Å", "structure": {"cell_A": [[-5.915, 0.0, 0.0], [-2.957, -9.175, 0.0], [0.0, 0.0, 56.0]], "symbols": "O Ti O O Ti O O Ti O O Ti O O Ti O O Ti O O Ti O O Ti O O Ti O O Ti O O Ti O O Ti O O Ti O O Ti O O Ti O O Ti O O Ti O O Ti O O Ti O O Ti O O Ti O O Ti O O Ti O O Ti O O Ti O O Ti O O Ti O O Ti O O Ti O O Ti O O Ti O O Ti O Ge Te Ge Te Ge Te Ge Te Ge Te Ge Te Ge Te Ge Te Ge Te Ge Te Ge Te Ge Te Ge Te Ge Te Ge Te Ge Te Ge Te Ge Te Ge Te Ge Te Ge Te Ge Te Ge Te Ge Te", "substrate_atoms": 96, "positions_from_the_learned_potential_A": [[-5.92, -2.87, 7.19], [-4.44, -2.38, 8.16], [-5.91, -1.17, 8.95], [-4.44, -3.58, 9.53], [-5.92, -4.62, 10.41], [-4.44, -0.85, 11.3], [-5.91, -3.14, 11.81], [-4.44, -2.29, 12.72], [-5.91, -1.4, 13.62], [-4.44, -3.69, 14.11], [-5.91, -4.59, 15.01], [-4.44, -0.9, 15.91], [-5.91, -3.19, 16.41], [-4.44, -2.29, 17.31], [-5.91, -1.4, 18.2], [-4.44, -3.69, 18.7], [-5.91, -4.59, 19.6], [-4.44, -0.84, 20.55], [-5.92, -3.14, 21.05], [-4.43, -2.32, 21.9], [-5.92, -1.28, 22.86], [-4.43, -3.46, 23.38], [-5.91, -4.66, 24.15], [-4.41, -0.52, 25.16], [-2.96, -2.87, 7.19], [-1.48, -2.38, 8.16], [-2.95, -1.17, 8.95], [-1.48, -3.58, 9.53], [-2.97, -4.62, 10.41], [-1.48, -0.85, 11.3], [-2.96, -3.14, 11.81], [-1.48, -2.29, 12.72], [-2.96, -1.4, 13.62], [-1.48, -3.69, 14.11], [-2.96, -4.59, 15.01], [-1.48, -0.9, 15.91], [-2.96, -3.19, 16.41], [-1.48, -2.29, 17.31], [-2.96, -1.4, 18.2], [-1.48, -3.69, 18.7], [-2.96, -4.59, 19.6], [-1.48, -0.84, 20.55], [-2.95, -3.14, 21.05], [-1.47, -2.3, 21.91], [-2.96, -1.26, 22.82], [-1.48, -3.45, 23.41], [-2.95, -4.66, 24.16], [-1.52, -0.48, 25.3], [-5.92, -7.46, 7.19], [-4.44, -6.96, 8.16], [-5.91, -5.76, 8.95], [-4.44, -8.17, 9.53], [-2.97, -0.03, 10.41], [-4.44, -5.44, 11.3], [-5.91, -7.72, 11.81], [-4.44, -6.88, 12.72], [-5.91, -5.98, 13.62], [-4.44, -8.28, 14.11], [-2.96, 0.0, 15.01], [-4.44, -5.49, 15.91], [-5.91, -7.78, 16.41], [-4.44, -6.88, 17.31], [-5.91, -5.98, 18.2], [-4.44, -8.28, 18.7], [-2.96, 0.0, 19.6], [-4.44, -5.43, 20.54], [-5.91, -7.73, 21.05], [-4.43, -6.88, 21.9], [-5.91, -5.88, 22.8], [-4.42, -8.06, 23.41], [-5.96, -9.15, 24.07], [-4.43, -5.14, 25.16], [-2.96, -7.46, 7.19], [-7.4, -6.96, 8.16], [-2.95, -5.76, 8.95], [-7.39, -8.17, 9.53], [-5.92, -0.03, 10.41], [-7.39, -5.44, 11.3], [-2.96, -7.72, 11.81], [-7.39, -6.88, 12.72], [-2.96, -5.98, 13.62], [-7.39, -8.28, 14.11], [0.0, 0.0, 15.01], [-7.39, -5.49, 15.91], [-2.96, -7.78, 16.41], [-7.39, -6.88, 17.31], [-2.96, -5.98, 18.2], [-7.39, -8.28, 18.7], [0.0, 0.0, 19.6], [-7.39, -5.43, 20.54], [-2.96, -7.72, 21.04], [-7.4, -6.86, 21.85], [-2.96, -5.87, 22.8], [-7.42, -8.05, 23.38], [-5.88, -0.04, 24.16], [-7.38, -5.21, 25.13], [-5.57, -1.1, 48.65], [-2.48, -1.4, 48.81], [-2.58, -1.16, 45.98], [-5.44, -1.38, 45.88], [-5.49, -1.26, 42.82], [-2.53, -1.26, 42.82], [-2.53, -1.26, 39.85], [-5.49, -1.26, 39.85], [-5.49, -1.26, 36.87], [-2.53, -1.26, 36.87], [-2.53, -1.26, 33.89], [-5.49, -1.26, 33.89], [-5.62, -1.09, 30.76], [-2.52, -1.3, 30.96], [-2.04, -0.93, 27.15], [-5.37, -1.28, 28.03], [-2.62, -4.16, 48.65], [-5.44, -4.46, 48.81], [-5.54, -4.22, 45.98], [-2.48, -4.44, 45.88], [-2.53, -4.32, 42.82], [-5.49, -4.32, 42.82], [-5.49, -4.32, 39.85], [-2.53, -4.32, 39.85], [-2.53, -4.32, 36.87], [-5.49, -4.32, 36.87], [-5.49, -4.32, 33.89], [-2.53, -4.32, 33.89], [-2.52, -4.07, 30.79], [-5.56, -4.41, 30.86], [-5.39, -4.05, 28.09], [-2.63, -4.25, 28.0], [-5.57, -7.22, 48.65], [-2.48, -7.52, 48.81], [-2.58, -7.27, 45.98], [-5.44, -7.49, 45.88], [-5.49, -7.38, 42.82], [-2.53, -7.38, 42.82], [-2.53, -7.38, 39.85], [-5.49, -7.38, 39.85], [-5.49, -7.38, 36.87], [-2.53, -7.38, 36.87], [-2.53, -7.38, 33.89], [-5.49, -7.38, 33.89], [-5.59, -7.3, 30.61], [-2.51, -7.44, 30.78], [-2.64, -6.99, 28.0], [-5.39, -7.38, 27.79]], "relaxed_positions_A": [[-5.92, -2.87, 7.19], [-4.44, -2.38, 8.16], [-5.91, -1.17, 8.95], [-4.44, -3.58, 9.53], [-5.92, -4.62, 10.41], [-4.44, -0.85, 11.3], [-5.91, -3.14, 11.81], [-4.44, -2.29, 12.72], [-5.91, -1.4, 13.62], [-4.44, -3.69, 14.11], [-5.91, -4.59, 15.01], [-4.44, -0.9, 15.91], [-5.91, -3.19, 16.41], [-4.44, -2.29, 17.31], [-5.91, -1.4, 18.2], [-4.44, -3.69, 18.7], [-5.91, -4.59, 19.6], [-4.44, -0.86, 20.52], [-5.92, -3.17, 21.04], [-4.44, -2.32, 21.91], [-5.92, -1.28, 22.83], [-4.43, -3.48, 23.37], [-5.91, -4.67, 24.15], [-4.42, -0.58, 25.13], [-2.96, -2.87, 7.19], [-1.48, -2.38, 8.16], [-2.95, -1.17, 8.95], [-1.48, -3.58, 9.53], [-2.97, -4.62, 10.41], [-1.48, -0.85, 11.3], [-2.96, -3.14, 11.81], [-1.48, -2.29, 12.72], [-2.96, -1.4, 13.62], [-1.48, -3.69, 14.11], [-2.96, -4.59, 15.01], [-1.48, -0.9, 15.91], [-2.96, -3.19, 16.41], [-1.48, -2.29, 17.31], [-2.96, -1.4, 18.2], [-1.48, -3.69, 18.7], [-2.96, -4.59, 19.6], [-1.48, -0.86, 20.52], [-2.95, -3.17, 21.04], [-1.48, -2.31, 21.91], [-2.96, -1.26, 22.8], [-1.48, -3.47, 23.41], [-2.95, -4.66, 24.15], [-1.51, -0.51, 25.28], [-5.92, -7.46, 7.19], [-4.44, -6.96, 8.16], [-5.91, -5.76, 8.95], [-4.44, -8.17, 9.53], [-2.97, -0.03, 10.41], [-4.44, -5.44, 11.3], [-5.91, -7.72, 11.81], [-4.44, -6.88, 12.72], [-5.91, -5.98, 13.62], [-4.44, -8.28, 14.11], [-2.96, 0.0, 15.01], [-4.44, -5.49, 15.91], [-5.91, -7.78, 16.41], [-4.44, -6.88, 17.31], [-5.91, -5.98, 18.2], [-4.44, -8.28, 18.7], [-2.96, 0.0, 19.6], [-4.44, -5.46, 20.51], [-5.92, -7.76, 21.04], [-4.43, -6.89, 21.9], [-5.91, -5.88, 22.79], [-4.43, -8.08, 23.4], [-5.96, -9.17, 24.08], [-4.43, -5.15, 25.15], [-2.96, -7.46, 7.19], [-7.4, -6.96, 8.16], [-2.95, -5.76, 8.95], [-7.39, -8.17, 9.53], [-5.92, -0.03, 10.41], [-7.39, -5.44, 11.3], [-2.96, -7.72, 11.81], [-7.39, -6.88, 12.72], [-2.96, -5.98, 13.62], [-7.39, -8.28, 14.11], [0.0, 0.0, 15.01], [-7.39, -5.49, 15.91], [-2.96, -7.78, 16.41], [-7.39, -6.88, 17.31], [-2.96, -5.98, 18.2], [-7.39, -8.28, 18.7], [0.0, 0.0, 19.6], [-7.39, -5.46, 20.51], [-2.96, -7.75, 21.03], [-7.4, -6.87, 21.86], [-2.96, -5.88, 22.79], [-7.42, -8.07, 23.39], [-5.89, -0.05, 24.15], [-7.38, -5.23, 25.11], [-5.6, -1.15, 48.61], [-2.5, -1.45, 48.77], [-2.61, -1.21, 45.94], [-5.46, -1.43, 45.84], [-5.51, -1.31, 42.78], [-2.56, -1.31, 42.78], [-2.56, -1.31, 39.8], [-5.51, -1.31, 39.8], [-5.51, -1.31, 36.83], [-2.56, -1.31, 36.83], [-2.56, -1.31, 33.85], [-5.51, -1.31, 33.85], [-5.5, -1.11, 30.72], [-2.54, -1.31, 30.9], [-2.02, -0.94, 27.18], [-5.32, -1.31, 27.98], [-2.64, -4.21, 48.61], [-5.46, -4.51, 48.77], [-5.56, -4.27, 45.94], [-2.51, -4.49, 45.84], [-2.56, -4.37, 42.78], [-5.51, -4.37, 42.78], [-5.51, -4.37, 39.8], [-2.56, -4.37, 39.8], [-2.56, -4.37, 36.83], [-5.51, -4.37, 36.83], [-5.51, -4.37, 33.85], [-2.56, -4.37, 33.85], [-2.52, -4.07, 30.74], [-5.54, -4.42, 30.82], [-5.37, -4.06, 28.04], [-2.59, -4.29, 27.97], [-5.6, -7.27, 48.61], [-2.5, -7.57, 48.77], [-2.61, -7.33, 45.94], [-5.46, -7.55, 45.84], [-5.51, -7.43, 42.78], [-2.56, -7.43, 42.78], [-2.56, -7.43, 39.8], [-5.51, -7.43, 39.8], [-5.51, -7.43, 36.83], [-2.56, -7.43, 36.83], [-2.56, -7.43, 33.85], [-5.51, -7.43, 33.85], [-5.52, -7.29, 30.57], [-2.52, -7.45, 30.75], [-2.6, -7.04, 27.96], [-5.38, -7.39, 27.74]], "largest_force_eV_per_A": 0.024}, "notes_on_the_results": {"warnings": ["The slab of TiO₂ carries a field, by which its levels are put 0.15 eV lower at the interface than in its middle. The values are less sure for that.", "In r²SCAN's narrower gaps the two crystals' bands overlap, so charge that passes between them may make the offsets too small."]}, "run_times": ["structure search with the learned potential PET-MAD and D3 (144 atoms): 276 s on 16 vCPUs (AMD EPYC).", "r²SCAN+rVV10 potentials and edges of a bulk crystal in our DFT code, 2 runs (2 to 6 atoms): 3 to 4 s each on 16 vCPUs (AMD EPYC).", "HSE06 band edges of a bulk crystal in our DFT code, 2 runs (2 to 6 atoms): 5 to 6 s each on 16 vCPUs (AMD EPYC).", "r²SCAN+rVV10 relaxation of a slab in our DFT code, 3 runs (48 to 144 atoms): 64 to 737 s each on 16 vCPUs (AMD EPYC).", "r²SCAN+rVV10 single point of a slab in our DFT code, 3 runs (48 to 144 atoms): 26 to 184 s each on 16 vCPUs (AMD EPYC)."]}